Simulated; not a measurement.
{"formula": "LaRhPtAs2", "space_group": "P4/nmm", "property": "plasma frequency and Fermi velocity", "method": {"name": "r²SCAN", "program": "The DFT code and BoltzTraP2 26.3.1", "known_error": "In our tests on 28 metals, its plasma frequencies missed the measured ones by 13% in the median and were mostly too high, most of all in the magnets Fe and FeSn, at 1.7 and 2.6 times the measured."}, "notes": ["BoltzTraP2 interpolated the bands from 952 irreducible k-points. The sums over the Fermi surface are at 300 K, without spin–orbit coupling. The plasma frequency is Drude's, unscreened. All electrons are taken to have one mean free path λ, which isn't calculated. Correlations that make electrons heavier are left out.", "These are the figures of the magnetic order that is given, and can change much with that order.", "The remaining notes are on the crystal's structure and ground state.", "The magnetic orders were compared without spin–orbit coupling, which is strong on Rh, and can change which is lowest.", "r²SCAN can give a metal moments that are too large, or that the real one lacks, and can choose the wrong order."], "caution": "The crystal's structure or ground state is in some doubt; see the notes after the results.", "structure": {"origin_choice": 2, "cell": {"a": 4.378, "c": 10.049}, "sites": [["La", "2c", 0.25, 0.25, 0.2465], ["Pt", "2c", 0.25, 0.25, 0.6226], ["Rh", "2a", 0.75, 0.25, 0], ["As", "2b", 0.75, 0.25, 0.5], ["As", "2c", 0.25, 0.25, 0.8713]], "relaxed_in": "r²SCAN", "starting_structure": "a guess, made by putting other elements into a known structure and scaling its cell"}, "values": {"plasma_frequency_eV": 3.2, "rms_fermi_velocity_1e5_m_per_s": 5.31, "resistivity_times_mean_free_path_1e-16_ohm_m2": 27.9, "lowest_plasma_frequency_eV": 2.54, "highest_plasma_frequency_eV": 3.48, "resistivity_times_mean_free_path_along_best_axis_1e-16_ohm_m2": 22.9, "resistivity_times_mean_free_path_along_worst_axis_1e-16_ohm_m2": 49.9}, "ground_state": {"method": "r²SCAN", "program": "dft", "energy_above_hull_meV_per_atom": 58, "magnetic_order": "antiferromagnetic", "kind_of_order_is_decided_in_this_method": false}, "notes_on_the_results": {"notes": ["The plasma frequency is 3.48 eV in the ab plane and 2.54 along c, with a root mean square of 3.20. On their own k-mesh, these sums have 0.27 states per eV and atom at the Fermi level.", "The resistivity times λ is 22.9 × 10⁻¹⁶ Ω m² in the ab plane and 49.9 along c, with a harmonic mean of 27.9.", "The remaining notes are on the crystal's structure and ground state.", "The magnetic order is undecided, since the lowest states are too close to rank with confidence."]}, "run_times": {"this_property": ["r²SCAN single point with band energies, 11 runs (20 atoms, 256 k-points, spin-polarised): from 38 s (bands at 40 k-points) to 2.7 min (bands at 320 k-points) on 16 vCPUs (AMD EPYC), summing to 20 min.", "BoltzTraP2, band interpolation and Boltzmann transport, 5 runs (20 atoms, 20 bands): from 4 s (40 irreducible k-points) to 12 s (952 irreducible k-points) on 4 vCPUs (AMD EPYC), summing to 34 s.", "Together these used 5.3 vCPU-hours."]}}